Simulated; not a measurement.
{"material": "Pm-3m ScRh₃(100) on P4/nmm WO₃(001)", "family": "metals on semiconductors and insulators", "design": {"substrate": "WO3", "film": "ScRh3", "fit": 1}, "method": "One abrupt interface between two stoichiometric slabs in vacuum, at 0 K, with the film strained to the substrate. Indices are on the axes of each space group's standard setting. Each crystal was relaxed beforehand in r²SCAN+rVV10 in VASP. The learned potential PET-MAD ranked its faces and endings, and with D3 chose the arrangement, and but for magnetic metals and some other magnets set the film's thinning and inner displacements and each slab's far face, which DFT holds as they are. r²SCAN+rVV10 in our DFT code (PAW, 480 eV, dipole correction) relaxed up to 6 Å on each side of the interface, and the same atoms of each slab alone, for up to three pairs of endings. The values are those of the pair with the highest work of separation less the cost of its two cuts, which is the potential's less what the bare slabs gain in DFT. Band edges are those of the unstrained bulk crystals in HSE06, plus any spin–orbit shift from r²SCAN in VASP, lined up by the atoms' potentials in each slab's middle, and followed to the interface along any field there.", "check_against_measurements": {"summary": "The barriers were compared with published measurements on 249 pairs, whatever face was measured and with a pair's two barriers related by its measured gap, and were 0.45 eV off for electrons and 0.53 for holes (root mean square), with the largest misses on wide gaps. Their differences between two substrates under one metal beat predicting none, though for electrons only narrowly without the gaps of over 5 eV, but those between two metals on one substrate didn't: they were 0.44 eV off against 0.38, though 70% of those measured at 0.2 eV or more had the right sign. The works were compared with those of 62 pairs, mostly from liquid drops on ceramics or glass and then raised by 28% (the median by which the solid metals' calculated surface energies exceed their liquids' measured surface tensions), and were 0.76 J/m² too high on average, most of all on nitrides, SiC and diamond, and their differences were worse than predicting none (1.04 against 0.54 J/m²). The dipole is unchecked. Where two metals' barriers were calculated to differ by 0.65 eV or more, the measured difference was typically a third of that, so a ranking of metals is the calculation's, and may not hold in real contacts. The 25 electron barriers that were calculated at 0.6 eV or less, with 1.5 eV or more for holes, were 0.5 eV too low on average. About a fifth of the library was added after this comparison: most of its magnets, ordered alloys and semimetals, every crystal of over 24 atoms, and those with Pr, Nd or a noble gas. Eleven electron barriers with those metals, seven of them Cr's, were then 0.77 eV off, or 0.43 without Cr on BN, which was 2.2 eV too low. Three more were stopped unfinished.", "properties": {"electron barrier": {"bar": "missed, with an error in a change of substrate of 0.63 eV, against a bar of 0.40 and 1.31 for predicting no change", "least_change_taken_as_resolved": "0.65 eV"}, "hole barrier": {"bar": "missed, with an error in a change of substrate of 0.80 eV, against a bar of 0.40 and 1.71 for predicting no change", "least_change_taken_as_resolved": "0.8 eV"}}, "failed": {"a barrier's change between two metals on one substrate": "an error of 0.44 eV, against a bar of 0.40 and 0.38 for predicting no change", "work of separation": "an error in a change of 1.04 J/m², against a bar of 0.45 and 0.54 for predicting no change"}}, "known_limit": "Against measurements of liquid metals on crystals with a gap, this method's works of separation did worse than predicting no change. They are those of ideal, clean faces, and can be many times the measured ones, above all on diamond, SiC and nitrides.", "warnings": ["Nothing tests how far the two crystals would react in time, or whether this interface could be grown. Other faces, endings or oxygen contents can give very different values."], "caution": "Some of these results are doubtful; see the notes after them.", "substrate": {"formula": "WO3", "space_group": "P4/nmm", "lattice_lengths_A": [5.302, 5.302, 3.92], "face": "(001)", "cells_in_the_ending": 1, "outer_planes_before_relaxing": "O, WO₄ at 2.0 Å, W at 2.3 Å (the cut goes through a plane of O₂, and leaves it partly filled, with O)", "on_the_relaxed_bare_face": "each element's outermost atom lies at a depth of 0.0 Å for O and 1.7 Å for W", "hse06_gap_eV": 1.66, "r2scan_rvv10_gap_without_spin_orbit_coupling_eV": 0.94, "spin_orbit_coupling_included": true, "bare_ionisation_energy_eV": 8.54, "bare_electron_affinity_eV": 6.88}, "film": {"formula": "ScRh3", "space_group": "Pm-3m", "lattice_lengths_A": [3.891, 3.891, 3.891], "face": "(100)", "cells_in_the_ending": 1, "outer_planes_before_relaxing": "ScRh, Rh₂ at 1.9 Å", "on_the_relaxed_bare_face": "each element's outermost atom lies at a depth of 0.0 Å for Sc and 0.1 Å for Rh", "note": "The lattice lengths are the unstrained crystal's, and the bare levels the strained film's.", "bare_work_function_eV": 4.5}, "fit": "2 cells of ScRh₃(100) on 1 of WO₃(001), with [01-1] along [100], in 28.1 Å² and 72 atoms; the film is strained by −3.6% and −3.6% in the plane and +4.2% along its normal", "values": {"electron_barrier_eV": -0.88, "hole_barrier_eV": 2.54, "work_of_separation_J_per_m2": 2.26, "shortest_distance_across_A": 2.1, "interface_dipole_eV": -1.49}, "standard_errors": {"electron_barrier_eV": 0.88, "hole_barrier_eV": 0.88, "interface_dipole_eV": 0.88}, "definitions": {"electron_barrier_eV": "The substrate's conduction edge less the Fermi level.", "hole_barrier_eV": "The Fermi level less the substrate's valence edge.", "work_of_separation_J_per_m2": "The energy to part the interface into two relaxed slabs, with the film still strained.", "shortest_distance_across_A": "The shortest distance between an atom of the substrate and one of the film.", "interface_dipole_eV": "How far joining raises the film's levels against the substrate's, from where a common vacuum level puts them.", "standard_errors": "Rough allowances for tied endings, a field in a slab, charge in r²SCAN's bands or a semimetal's gap on the k-mesh. They aren't statistical, and leave out the method's own error."}, "search": ["the learned potential PET-MAD, with D3's dispersion, relaxed 32 placings of 2 pairs of endings, and has a work of separation of 2.11 J/m² for this one", "WO₃ ends, before relaxing and in one cell of its face, in O, WO₄ at 2.0 Å, W at 2.3 Å (the cut goes through a plane of O₂, and leaves it partly filled, with O)", "ScRh₃ ends, before relaxing and in one cell of its face, in ScRh, Rh₂ at 1.9 Å"], "other_endings": ["in the same DFT with ScRh₃ ending in Rh₂, ScRh at 1.9 Å, which ranks 1.13 J/m² behind: electron barrier −0.84 eV, hole barrier 2.51 eV, dipole −1.06 eV and work of separation 1.14 J/m², with a bare work function of 4.97 eV for ScRh₃ and Rh–O nearest across (its joined cell's furthest atom, of W, moved 0.30 Å; less sure, for charge in r²SCAN's own bands and a negative barrier)"], "bonding": "shortest distance across 2.10 Å (Sc–O, the film's atom first); contacts within 1.17 times their covalent radii and 0.7 Å of both atoms' shortest: Sc–O 14.2 per nm² at 2.10–2.29 Å, Rh–O 7.1 per nm² at 2.21 Å", "structure": {"cell_A": [[5.302, 0.0, 0.0], [0.0, 5.302, 0.0], [0.0, 0.0, 48.0]], "symbols": "O W O O O O W O O W O O O O W O O W O O O O W O O W O O O O W O O W O O O O W O O W O O O O W O Rh Rh Sc Rh Rh Rh Sc Rh Rh Rh Sc Rh Rh Rh Sc Rh Rh Rh Sc Rh Rh Rh Sc Rh", "substrate_atoms": 48, "positions_from_the_learned_potential_A": [[5.3, 2.65, 6.67], [0.01, 2.65, 8.35], [3.95, 1.3, 8.63], [1.35, 1.3, 8.63], [1.35, 4.01, 8.62], [3.94, 4.0, 8.62], [2.66, 0.0, 9.04], [5.3, 2.66, 10.67], [2.65, 5.3, 10.76], [0.0, 2.65, 12.43], [3.98, 1.33, 12.68], [1.33, 1.33, 12.68], [1.33, 3.98, 12.68], [3.98, 3.98, 12.68], [2.65, 0.0, 12.94], [0.0, 2.65, 14.6], [2.65, 0.0, 14.69], [0.0, 2.65, 16.35], [3.98, 1.33, 16.6], [1.33, 1.33, 16.6], [1.33, 3.98, 16.6], [3.98, 3.98, 16.6], [2.65, 0.0, 16.86], [0.0, 2.65, 18.52], [2.65, 0.0, 18.61], [0.0, 2.65, 20.27], [3.98, 1.33, 20.53], [1.33, 1.33, 20.53], [1.33, 3.98, 20.53], [3.98, 3.98, 20.53], [2.65, 0.0, 20.78], [0.0, 2.65, 22.44], [2.65, 0.0, 22.53], [0.0, 2.65, 24.19], [3.98, 1.33, 24.45], [1.33, 1.33, 24.45], [1.33, 3.98, 24.45], [3.98, 3.98, 24.45], [2.65, 0.0, 24.51], [5.28, 2.64, 26.39], [2.67, 0.01, 26.46], [0.0, 2.65, 28.12], [4.0, 1.3, 28.36], [1.3, 1.39, 28.76], [1.3, 4.0, 28.29], [3.99, 3.91, 28.76], [2.65, 0.0, 28.29], [2.6, 5.26, 30.32], [2.6, 5.25, 41.33], [5.25, 5.25, 41.33], [1.27, 1.28, 39.37], [1.27, 3.93, 39.4], [2.59, 5.25, 37.39], [5.25, 5.25, 37.39], [1.25, 1.3, 35.37], [1.28, 3.94, 35.36], [2.6, 5.25, 33.4], [5.25, 5.25, 33.37], [1.24, 1.37, 31.04], [1.24, 3.96, 31.44], [5.25, 2.6, 41.33], [2.6, 2.6, 41.33], [3.92, 3.93, 39.37], [3.92, 1.28, 39.4], [5.24, 2.6, 37.39], [2.59, 2.6, 37.39], [3.94, 3.91, 35.37], [3.91, 1.27, 35.36], [5.25, 2.6, 33.24], [2.59, 2.6, 33.32], [3.96, 3.83, 31.03], [3.95, 1.23, 31.46]], "relaxed_positions_A": [[5.3, 2.65, 6.67], [0.01, 2.65, 8.35], [3.95, 1.3, 8.63], [1.35, 1.3, 8.63], [1.35, 4.01, 8.62], [3.94, 4.0, 8.62], [2.66, 0.0, 9.04], [5.3, 2.66, 10.67], [2.65, 5.3, 10.76], [0.0, 2.65, 12.43], [3.98, 1.33, 12.68], [1.33, 1.33, 12.68], [1.33, 3.98, 12.68], [3.98, 3.98, 12.68], [2.65, 0.0, 12.94], [0.0, 2.65, 14.6], [2.65, 0.0, 14.69], [0.0, 2.65, 16.35], [3.98, 1.33, 16.6], [1.33, 1.33, 16.6], [1.33, 3.98, 16.6], [3.98, 3.98, 16.6], [2.65, 0.0, 16.86], [0.0, 2.65, 18.52], [2.65, 0.0, 18.61], [0.0, 2.65, 20.27], [3.98, 1.33, 20.53], [1.33, 1.33, 20.53], [1.33, 3.98, 20.53], [3.98, 3.98, 20.53], [2.65, 0.0, 20.78], [0.0, 2.65, 22.44], [2.65, 0.0, 22.53], [0.0, 2.65, 24.19], [3.98, 1.33, 24.45], [1.33, 1.33, 24.45], [1.33, 3.98, 24.45], [3.98, 3.98, 24.45], [2.65, 0.0, 24.55], [5.29, 2.64, 26.37], [2.65, 0.0, 26.47], [-0.01, 2.65, 28.11], [4.01, 1.29, 28.3], [1.31, 1.39, 28.74], [1.28, 4.01, 28.27], [3.97, 3.9, 28.74], [2.64, -0.0, 28.31], [2.61, 5.27, 30.32], [2.61, 5.26, 41.36], [5.26, 5.26, 41.36], [1.28, 1.29, 39.4], [1.28, 3.94, 39.42], [2.61, 5.26, 37.41], [5.26, 5.26, 37.41], [1.28, 1.31, 35.38], [1.29, 3.95, 35.41], [2.61, 5.26, 33.41], [5.26, 5.26, 33.39], [1.23, 1.39, 31.02], [1.26, 3.96, 31.5], [5.26, 2.61, 41.36], [2.61, 2.61, 41.36], [3.93, 3.94, 39.4], [3.93, 1.29, 39.42], [5.26, 2.61, 37.41], [2.61, 2.61, 37.41], [3.94, 3.92, 35.38], [3.93, 1.28, 35.41], [5.26, 2.61, 33.3], [2.61, 2.61, 33.36], [3.99, 3.84, 31.02], [3.95, 1.26, 31.5]], "largest_force_eV_per_A": 0.07}, "notes_on_the_results": {"warnings": ["Alone, the slab of WO₃ carries a field, by which its bare levels were moved 0.13 eV.", "WO₃'s bare levels, and so the dipole, are those of its partly filled plane, and may be far from a real surface's. So may the line-up, where the crystals hardly bond.", "The Fermi level has reached r²SCAN's own conduction band, whose carriers hold it back, so the barriers are less sure. The edges are read just behind the relaxed atoms.", "A negative barrier's size isn't reliable, since the edges were corrected after the charge had settled, and the k-mesh misses the band's extremum. It means that there is little or no barrier, and that the other is about the gap."]}, "run_times": ["structure search with the learned potential PET-MAD and D3 (72 atoms): 241 s on 16 vCPUs (AMD EPYC).", "r²SCAN+rVV10 potentials and edges of a bulk crystal in our DFT code (8 atoms): 8 s on 16 vCPUs (Intel Xeon).", "HSE06 band edges of a bulk crystal in our DFT code (8 atoms): 5 s on 16 vCPUs (AMD EPYC).", "r²SCAN+rVV10 relaxation of a slab in our DFT code, 5 runs (24 to 72 atoms): 41 to 210 s each on 16 vCPUs (AMD EPYC, Intel Xeon).", "r²SCAN+rVV10 single point of a slab in our DFT code, 5 runs (24 to 72 atoms): 20 to 122 s each on 16 vCPUs (AMD EPYC, Intel Xeon)."]}